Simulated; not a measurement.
{"formula": "Sr3Lu4O9", "space_group": "R3", "property": "surface energy and band edges", "of": {"face": "(0 1 -1 5)", "terminations": ["O, with LuO at 0.50 Å beneath it as cut", "LuO, with LuO at 0.61 Å and O at 0.74 Å beneath it as cut"]}, "method": {"name": "r²SCAN on a slab", "program": "dft"}, "notes": ["The cut breaks 10.1 Sr–O (2.49 to 2.89 Å) and 8.7 Lu–O (2.16 to 2.31 Å) bonds per nm², for the two new faces together.", "The slab's two sides differ, so its energy and stress are their means, and any pair of numbers is in the order of the terminations.", "The slab is bare and stoichiometric. A learned potential (PET-OMat) chose its cut.", "The remaining notes are on the crystal's structure and ground state.", "The gap in r²SCAN is typically 20 to 30% too narrow, by our tests."], "caution": "Some of these results are doubtful; see the notes after them.", "structure": {"cell": {"a": 5.862, "c": 24.71}, "sites": [["Sr", "3a", 0, 0, 0], ["Sr", "3a", 0, 0, 0.1704], ["Sr", "3a", 0, 0, 0.568], ["Lu", "3a", 0, 0, 0.3047], ["Lu", "3a", 0, 0, 0.4296], ["Lu", "3a", 0, 0, 0.743], ["Lu", "3a", 0, 0, 0.8685], ["O", "9b", 0.0218, 0.6133, 0.0351], ["O", "9b", 0.0821, 0.3449, 0.4775], ["O", "9b", 0.0875, 0.7491, 0.9188]], "relaxed_in": "r²SCAN", "starting_structure": "a guess, made by putting other elements into another crystal's structure, and relaxing or resizing it with learned potentials", "slab": {"atoms": 80, "thickness_A": 17.7, "surface_cell": {"a": 5.86, "b": 12.17, "gamma": 76.1}}}, "values": {"mean_surface_energy_J_per_m2": null, "ionisation_energy_eV": null, "electron_affinity_eV": null}, "ground_state": {"method": "r²SCAN", "program": "dft", "energy_above_hull_meV_per_atom": 53, "magnetic_order": "none"}, "notes_on_the_results": {"notes": ["As cut, the slab has an electric field inside, from a polar cut or from charge that passes between its sides, and it wasn't relaxed. Another termination of this face needn't have one. Such a field tilts a slab's levels, and makes its energy depend on its thickness. So its figures are unreliable, and none is given as a value."], "on_the_method": {"known_error": "None applies, since it gives no value."}}, "run_times": {"this_property": ["The learned potential PET-OMat, first guess at the structure, which DFT may not use (16 atoms): 7 s on 4 vCPUs (AMD EPYC).", "The learned potential PET-OMat, screening and relaxations of candidate slabs, 6 runs (at most 128 atoms): from 1.8 min (1 face) to 12 min (15 faces) on 16 vCPUs (AMD EPYC), summing to 28 min.", "r²SCAN single point, 26 runs: from 22 s (48 atoms, 16 k-points, cell with vacuum) to 15 min (128 atoms, 30 k-points, cell with vacuum) on 16 vCPUs, summing to 1.7 h.", "r²SCAN single point, 7 runs (16 atoms): from 25 s (48 k-points) to 68 s (135 k-points) on 4 vCPUs (AMD EPYC), summing to 4.2 min.", "r²SCAN relaxation in a fixed cell, 3 runs (cell with vacuum): from 41 s (48 atoms, 6 k-points, 7 steps) to 4.9 min (80 atoms, 28 k-points, 4 steps) on 16 vCPUs (AMD EPYC), summing to 10 min.", "r²SCAN single point with band energies (80 atoms, 60 k-points, bands at 22 k-points, cell with vacuum): 9.8 min on 16 vCPUs (AMD EPYC).", "r²SCAN single point with band energies, 2 runs (16 atoms, bands at 1 k-point): 10 s (25 k-points) and 11 s (32 k-points) on 4 vCPUs (AMD EPYC).", "HSE06 single point, 2 runs: 17 s (16 atoms, 25 k-points) and 3.2 min (48 atoms, 8 k-points, cell with vacuum) on 16 vCPUs (AMD EPYC).", "Together these used 41 vCPU-hours.", "These runs were for 10 cuts of its faces together."]}}